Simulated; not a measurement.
{"series": "Wet etching by HO₂⁻, as an oxidant, with 3 further water molecules: Si–H, with SiH₃ or GeH₃ on the centre", "what_changes": "the number of GeH₃ groups on the centre", "about": "These values are gathered from the members' own records, and the series may have further members that aren't given here. A pair of members is compared in the methods that have both. The methods disagree on it if two put it in opposite orders, each by more than any stated margin, and it's otherwise too close to tell if one is within that margin. Signs are counted likewise. A percentage is null where the mean size is within the margin. Agreement between methods doesn't show that they're right.", "quantities": [{"quantity": "the free-energy barrier at 25 °C, in kJ/mol, as the largest rise from the separate reactants, their complex or an intermediate", "methods_and_checks": ["Each cluster is a free molecule, whose name gives the bond that breaks after a dash, or as atoms 1 and 2 of its SMILES, and one step's rate isn't a film's etch rate. The functionals' values are def2-TZVPD single points by PySCF 2.15.1, in SMD water unless another continuum is named, on B3LYP-D4's structures, which a learned potential proposed, and with B3LYP-D4's vibrations. Any CCSD(T) is Psi4 1.11's DLPNO, with MP2's correction to the basis limit and ωB97M-V's solvation. The separate reactants are the cluster alone, and the etchant with its waters, each at 1 mol/L but for water, which is pure. Every method's barrier is along the path whose top is the lowest found by ωB97M-V, though it may start from a minimum beside that path, and every method's highest free energy is on that same path, which needn't be the lowest by the other methods. These calculations missed their check against measurements. ωB97M-V's barriers are 13 kJ/mol (17%) off on average for molecules in water, and order 49 of 53 clearly different pairs rightly, but its differences are about as far off as the measured ones are large. Against films' etch rates it's 27 kJ/mol (30%) off for Si, Ge and their compounds, and 44 (54%) too low for metals' oxides. It orders only 24 of 35 clear pairs of films rightly, and wrongly makes nitride faster than silica in dilute HF, and Ge slower than Si in H₂O₂.", "In our oxidations by peroxides, ωB97M-V is on average 14 kJ/mol (about 12% of the barrier) above CCSD(T) at 100 highest saddles whose O–O is over 1.7 Å, by up to 49, but on average level with it at 292 shorter ones. So a barrier with a long O–O is probably too high, and its choice between two mechanisms with unlike O–O lengths is unreliable.", "The products' complex is the lowest oxidised form that was found, which may lie further steps beyond the last saddle."], "members": [{"member": "Si(SiH₃)₃–H", "note": "Oxidation in several steps.", "ωB97M-V": 104.4, "PBE0-D3(BJ)": 89.0, "r²SCAN-D4": 57.5, "LC-ωPBE-D3(BJ)": 131.0, "CCSD(T)": 91.8, "ωB97M-V in C-PCM": 97.8}, {"member": "Si(GeH₃)(SiH₃)₂–H", "note": "Oxidation in several steps.", "ωB97M-V": 107.6, "PBE0-D3(BJ)": 92.1, "r²SCAN-D4": 56.2, "LC-ωPBE-D3(BJ)": 136.4, "ωB97M-V in C-PCM": 99.9}, {"member": "Si(GeH₃)₂(SiH₃)–H", "note": "Oxidation in several steps.", "ωB97M-V": 109.4, "PBE0-D3(BJ)": 93.3, "r²SCAN-D4": 60.2, "LC-ωPBE-D3(BJ)": 138.0, "ωB97M-V in C-PCM": 101.9}, {"member": "Si(GeH₃)₃–H", "note": "Oxidation in several steps.", "ωB97M-V": 107.5, "PBE0-D3(BJ)": 92.0, "r²SCAN-D4": 58.2, "LC-ωPBE-D3(BJ)": 136.2, "ωB97M-V in C-PCM": 99.2}], "agreement": {"margin": 4.0, "all methods": {"on_each_member's_sign": {"agree": 4, "disagree": 0}, "on_each_pair's_order": {"agree": 0, "disagree": 0, "too_close_to_tell": 6}}, "PBE0-D3(BJ) against ωB97M-V": {"on_each_member's_sign": {"agree": 4, "disagree": 0}, "on_each_pair's_order": {"agree": 1, "disagree": 0, "too_close_to_tell": 5}, "mean_difference": -15.6, "mean_absolute_difference_as_percent_of_the_mean_size": 14.6, "mean_absolute_difference_in_changes_between_members_as_percent_of_their_mean_size": null}, "r²SCAN-D4 against ωB97M-V": {"on_each_member's_sign": {"agree": 4, "disagree": 0}, "on_each_pair's_order": {"agree": 0, "disagree": 0, "too_close_to_tell": 6}, "mean_difference": -49.2, "mean_absolute_difference_as_percent_of_the_mean_size": 45.9, "mean_absolute_difference_in_changes_between_members_as_percent_of_their_mean_size": null}, "LC-ωPBE-D3(BJ) against ωB97M-V": {"on_each_member's_sign": {"agree": 4, "disagree": 0}, "on_each_pair's_order": {"agree": 1, "disagree": 0, "too_close_to_tell": 5}, "mean_difference": 28.2, "mean_absolute_difference_as_percent_of_the_mean_size": 26.3, "mean_absolute_difference_in_changes_between_members_as_percent_of_their_mean_size": null}, "ωB97M-V in C-PCM against ωB97M-V": {"on_each_member's_sign": {"agree": 4, "disagree": 0}, "on_each_pair's_order": {"agree": 1, "disagree": 0, "too_close_to_tell": 5}, "mean_difference": -7.52, "mean_absolute_difference_as_percent_of_the_mean_size": 7.0, "mean_absolute_difference_in_changes_between_members_as_percent_of_their_mean_size": null}}}, {"quantity": "the path's highest free energy above the separate reactants at 25 °C, in kJ/mol", "methods_and_checks": ["Each cluster is a free molecule, whose name gives the bond that breaks after a dash, or as atoms 1 and 2 of its SMILES, and one step's rate isn't a film's etch rate. The functionals' values are def2-TZVPD single points by PySCF 2.15.1, in SMD water unless another continuum is named, on B3LYP-D4's structures, which a learned potential proposed, and with B3LYP-D4's vibrations. Any CCSD(T) is Psi4 1.11's DLPNO, with MP2's correction to the basis limit and ωB97M-V's solvation. The separate reactants are the cluster alone, and the etchant with its waters, each at 1 mol/L but for water, which is pure. Every method's barrier is along the path whose top is the lowest found by ωB97M-V, though it may start from a minimum beside that path, and every method's highest free energy is on that same path, which needn't be the lowest by the other methods. These calculations missed their check against measurements. ωB97M-V's barriers are 13 kJ/mol (17%) off on average for molecules in water, and order 49 of 53 clearly different pairs rightly, but its differences are about as far off as the measured ones are large. Against films' etch rates it's 27 kJ/mol (30%) off for Si, Ge and their compounds, and 44 (54%) too low for metals' oxides. It orders only 24 of 35 clear pairs of films rightly, and wrongly makes nitride faster than silica in dilute HF, and Ge slower than Si in H₂O₂.", "In our oxidations by peroxides, ωB97M-V is on average 14 kJ/mol (about 12% of the barrier) above CCSD(T) at 100 highest saddles whose O–O is over 1.7 Å, by up to 49, but on average level with it at 292 shorter ones. So a barrier with a long O–O is probably too high, and its choice between two mechanisms with unlike O–O lengths is unreliable.", "The products' complex is the lowest oxidised form that was found, which may lie further steps beyond the last saddle."], "members": [{"member": "Si(SiH₃)₃–H", "ωB97M-V": 104.4, "PBE0-D3(BJ)": 89.0, "r²SCAN-D4": 57.5, "LC-ωPBE-D3(BJ)": 131.0, "CCSD(T)": 91.8, "ωB97M-V in C-PCM": 97.8}, {"member": "Si(GeH₃)(SiH₃)₂–H", "ωB97M-V": 107.6, "PBE0-D3(BJ)": 92.1, "r²SCAN-D4": 56.2, "LC-ωPBE-D3(BJ)": 136.4, "ωB97M-V in C-PCM": 99.9}, {"member": "Si(GeH₃)₂(SiH₃)–H", "ωB97M-V": 109.4, "PBE0-D3(BJ)": 93.3, "r²SCAN-D4": 60.2, "LC-ωPBE-D3(BJ)": 138.0, "ωB97M-V in C-PCM": 101.9}, {"member": "Si(GeH₃)₃–H", "ωB97M-V": 107.5, "PBE0-D3(BJ)": 92.0, "r²SCAN-D4": 58.2, "LC-ωPBE-D3(BJ)": 136.2, "ωB97M-V in C-PCM": 99.2}], "agreement": {"margin": 4.0, "all methods": {"on_each_member's_sign": {"agree": 4, "disagree": 0}, "on_each_pair's_order": {"agree": 0, "disagree": 0, "too_close_to_tell": 6}}, "PBE0-D3(BJ) against ωB97M-V": {"on_each_member's_sign": {"agree": 4, "disagree": 0}, "on_each_pair's_order": {"agree": 1, "disagree": 0, "too_close_to_tell": 5}, "mean_difference": -15.6, "mean_absolute_difference_as_percent_of_the_mean_size": 14.6, "mean_absolute_difference_in_changes_between_members_as_percent_of_their_mean_size": null}, "r²SCAN-D4 against ωB97M-V": {"on_each_member's_sign": {"agree": 4, "disagree": 0}, "on_each_pair's_order": {"agree": 0, "disagree": 0, "too_close_to_tell": 6}, "mean_difference": -49.2, "mean_absolute_difference_as_percent_of_the_mean_size": 45.9, "mean_absolute_difference_in_changes_between_members_as_percent_of_their_mean_size": null}, "LC-ωPBE-D3(BJ) against ωB97M-V": {"on_each_member's_sign": {"agree": 4, "disagree": 0}, "on_each_pair's_order": {"agree": 1, "disagree": 0, "too_close_to_tell": 5}, "mean_difference": 28.2, "mean_absolute_difference_as_percent_of_the_mean_size": 26.3, "mean_absolute_difference_in_changes_between_members_as_percent_of_their_mean_size": null}, "ωB97M-V in C-PCM against ωB97M-V": {"on_each_member's_sign": {"agree": 4, "disagree": 0}, "on_each_pair's_order": {"agree": 1, "disagree": 0, "too_close_to_tell": 5}, "mean_difference": -7.52, "mean_absolute_difference_as_percent_of_the_mean_size": 7.0, "mean_absolute_difference_in_changes_between_members_as_percent_of_their_mean_size": null}}}]}